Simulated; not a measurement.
{"material": "Fm-3m Ni(100) on Ibam SiS₂(010)", "family": "metals on semiconductors and insulators", "design": {"substrate": "SiS2", "film": "Ni", "fit": 1}, "method": "One abrupt interface between two stoichiometric slabs in vacuum, at 0 K, with the film strained to the substrate. Indices are on the axes of each space group's standard setting. Each crystal was relaxed beforehand in r²SCAN+rVV10 in VASP. The learned potential PET-MAD ranked its faces and endings, and with D3 chose the arrangement, and but for magnetic metals and some other magnets set the film's thinning and inner displacements and each slab's far face, which DFT holds as they are. r²SCAN+rVV10 in our DFT code (PAW, 480 eV, dipole correction) relaxed up to 6 Å on each side of the interface, and the same atoms of each slab alone, for up to three pairs of endings. The values are those of the pair with the highest work of separation less the cost of its two cuts, which is the potential's less what the bare slabs gain in DFT. Band edges are those of the unstrained bulk crystals in HSE06, plus any spin–orbit shift from r²SCAN in VASP, lined up by the atoms' potentials in each slab's middle, and followed to the interface along any field there.", "check_against_measurements": {"summary": "The barriers were compared with published measurements on 249 pairs, whatever face was measured and with a pair's two barriers related by its measured gap, and were 0.45 eV off for electrons and 0.53 for holes (root mean square), with the largest misses on wide gaps. Their differences between two substrates under one metal beat predicting none, though for electrons only narrowly without the gaps of over 5 eV, but those between two metals on one substrate didn't: they were 0.44 eV off against 0.38, though 70% of those measured at 0.2 eV or more had the right sign. The works were compared with those of 62 pairs, mostly from liquid drops on ceramics or glass and then raised by 28% (the median by which the solid metals' calculated surface energies exceed their liquids' measured surface tensions), and were 0.76 J/m² too high on average, most of all on nitrides, SiC and diamond, and their differences were worse than predicting none (1.04 against 0.54 J/m²). The dipole is unchecked. Where two metals' barriers were calculated to differ by 0.65 eV or more, the measured difference was typically a third of that, so a ranking of metals is the calculation's, and may not hold in real contacts. The 25 electron barriers that were calculated at 0.6 eV or less, with 1.5 eV or more for holes, were 0.5 eV too low on average. About a fifth of the library was added after this comparison: most of its magnets, ordered alloys and semimetals, every crystal of over 24 atoms, and those with Pr, Nd or a noble gas. Eleven electron barriers with those metals, seven of them Cr's, were then 0.77 eV off, or 0.43 without Cr on BN, which was 2.2 eV too low. Three more were stopped unfinished.", "properties": {"electron barrier": {"bar": "missed, with an error in a change of substrate of 0.63 eV, against a bar of 0.40 and 1.31 for predicting no change", "least_change_taken_as_resolved": "0.65 eV"}, "hole barrier": {"bar": "missed, with an error in a change of substrate of 0.80 eV, against a bar of 0.40 and 1.71 for predicting no change", "least_change_taken_as_resolved": "0.8 eV"}}, "failed": {"a barrier's change between two metals on one substrate": "an error of 0.44 eV, against a bar of 0.40 and 0.38 for predicting no change", "work of separation": "an error in a change of 1.04 J/m², against a bar of 0.45 and 0.54 for predicting no change"}}, "known_limit": "Against measurements of liquid metals on crystals with a gap, this method's works of separation did worse than predicting no change. They are those of ideal, clean faces, and can be many times the measured ones, above all on diamond, SiC and nitrides. Our DFT code often warns that a k-mesh, which is shifted off Γ, lacks the crystal's symmetry. For 107 bulk crystals with that warning, the HSE06 gaps were within 0.1 eV of VASP's. Its effect on the slabs is untested.", "warnings": ["Nothing tests how far the two crystals would react in time, or whether this interface could be grown. Other faces, endings or oxygen contents can give very different values."], "caution": "Some of these results are doubtful; see the notes after them.", "substrate": {"formula": "SiS2", "space_group": "Ibam", "lattice_lengths_A": [5.58, 9.494, 5.525], "face": "(010)", "cells_in_the_ending": 1, "outer_planes_before_relaxing": "S₂, Si₂ at 1.1 Å, S₂ at 2.3 Å", "on_the_relaxed_bare_face": "each element's outermost atom lies at a depth of 0.0 Å for S and 1.2 Å for Si", "hse06_gap_eV": 3.88, "r2scan_rvv10_gap_without_spin_orbit_coupling_eV": 3.13, "spin_orbit_coupling_included": false, "bare_ionisation_energy_eV": 6.88, "bare_electron_affinity_eV": 3.01}, "film": {"formula": "Ni", "space_group": "Fm-3m", "lattice_lengths_A": [3.469, 3.469, 3.469], "face": "(100)", "cells_in_the_ending": 1, "outer_planes_before_relaxing": "Ni, Ni at 1.7 Å", "note": "The lattice lengths are the unstrained crystal's, and the bare levels the strained film's.", "bare_work_function_eV": 5.04}, "fit": "5 cells of Ni(100) on 1 of SiS₂(010), with [031] along [001], in 30.8 Å² and 59 atoms; the film is strained by +1.7% and +0.7% in the plane and −1.4% along its normal", "values": {"electron_barrier_eV": 2.43, "hole_barrier_eV": 1.44, "work_of_separation_J_per_m2": 1.81, "shortest_distance_across_A": 2.19, "interface_dipole_eV": -0.4}, "standard_errors": {}, "definitions": {"electron_barrier_eV": "The substrate's conduction edge less the Fermi level.", "hole_barrier_eV": "The Fermi level less the substrate's valence edge.", "work_of_separation_J_per_m2": "The energy to part the interface into two relaxed slabs, with the film still strained.", "shortest_distance_across_A": "The shortest distance between an atom of the substrate and one of the film.", "interface_dipole_eV": "How far joining raises the film's levels against the substrate's, from where a common vacuum level puts them."}, "search": ["the learned potential PET-MAD, with D3's dispersion, relaxed 32 placings, and has a work of separation of 2.31 J/m² for this one", "SiS₂ ends, before relaxing and in one cell of its face, in S₂, Si₂ at 1.1 Å, S₂ at 2.3 Å", "in the search, ferromagnetic Ni kept its bulk's structure throughout"], "other_endings": [], "bonding": "shortest distance across 2.19 Å (Ni–S, the film's atom first); contacts within 1.17 times their covalent radii and 0.7 Å of both atoms' shortest: Ni–S 19.5 per nm² at 2.19–2.21 Å, Ni–Si 19.5 per nm² at 2.25–2.64 Å", "structure": {"cell_A": [[5.525, 0.0, 0.0], [0.0, 5.58, 0.0], [0.0, 0.0, 40.96]], "symbols": "S S Si Si S S S S Si Si S S S S Si Si S S S S Si Si S S Ni Ni Ni Ni Ni Ni Ni Ni Ni Ni Ni Ni Ni Ni Ni Ni Ni Ni Ni Ni Ni Ni Ni Ni Ni Ni Ni Ni Ni Ni Ni Ni Ni Ni Ni", "substrate_atoms": 24, "positions_from_the_learned_potential_A": [[5.52, 3.94, 6.6], [2.76, 1.65, 6.6], [4.14, 2.79, 7.75], [1.38, 2.79, 7.75], [5.52, 1.63, 8.89], [2.76, 3.95, 8.89], [2.76, 1.17, 11.46], [0.0, 4.41, 11.46], [1.38, 5.58, 12.59], [4.14, 5.58, 12.59], [2.76, 4.41, 13.72], [0.0, 1.17, 13.72], [0.0, 3.96, 16.21], [2.76, 1.62, 16.21], [4.14, 2.79, 17.33], [1.38, 2.79, 17.33], [0.0, 1.62, 18.46], [2.76, 3.96, 18.46], [2.75, 0.86, 20.89], [0.1, 4.77, 20.96], [1.52, 0.04, 22.43], [4.34, 0.34, 22.17], [2.88, 3.49, 22.82], [0.07, 2.13, 22.41], [0.1, 0.7, 34.36], [5.07, 4.61, 32.65], [0.1, 0.7, 30.94], [5.07, 4.61, 29.23], [0.1, 0.7, 27.52], [5.07, 4.61, 25.81], [0.1, 0.7, 24.1], [1.21, 4.05, 34.36], [0.65, 2.38, 32.65], [1.21, 4.05, 30.94], [0.65, 2.38, 29.23], [1.21, 4.05, 27.52], [0.65, 2.38, 25.81], [1.21, 4.05, 24.1], [3.42, 5.17, 34.36], [2.86, 3.49, 32.65], [3.42, 5.17, 30.94], [2.86, 3.49, 29.23], [3.42, 5.17, 27.52], [2.86, 3.49, 25.81], [3.42, 5.17, 24.1], [4.52, 2.94, 34.36], [3.97, 1.26, 32.65], [4.52, 2.94, 30.94], [3.97, 1.26, 29.23], [4.52, 2.94, 27.52], [3.97, 1.26, 25.81], [4.52, 2.94, 24.1], [2.31, 1.82, 34.36], [1.76, 0.15, 32.65], [2.31, 1.82, 30.94], [1.76, 0.15, 29.23], [2.31, 1.82, 27.52], [1.76, 0.15, 25.81], [2.31, 1.82, 24.1]], "relaxed_positions_A": [[5.52, 3.94, 6.6], [2.76, 1.65, 6.6], [4.14, 2.79, 7.75], [1.38, 2.79, 7.75], [5.52, 1.63, 8.89], [2.76, 3.95, 8.89], [2.76, 1.17, 11.46], [0.0, 4.41, 11.46], [1.38, 5.58, 12.59], [4.14, 5.58, 12.59], [2.76, 4.41, 13.72], [0.0, 1.17, 13.72], [0.0, 3.96, 16.21], [2.76, 1.62, 16.21], [4.14, 2.79, 17.33], [1.38, 2.79, 17.33], [0.0, 1.62, 18.46], [2.76, 3.96, 18.46], [2.74, 0.89, 20.81], [0.11, 4.72, 20.94], [1.55, 0.02, 22.36], [4.33, 0.36, 22.08], [2.85, 3.47, 22.8], [0.08, 2.1, 22.4], [0.1, 0.71, 34.38], [5.07, 4.61, 32.67], [0.1, 0.71, 30.96], [5.07, 4.61, 29.25], [0.09, 0.71, 27.54], [5.09, 4.62, 25.84], [0.14, 0.66, 24.07], [1.21, 4.06, 34.38], [0.65, 2.38, 32.67], [1.21, 4.06, 30.96], [0.65, 2.38, 29.25], [1.21, 4.06, 27.54], [0.63, 2.39, 25.86], [1.21, 4.06, 24.15], [3.42, 5.17, 34.38], [2.86, 3.5, 32.67], [3.42, 5.17, 30.96], [2.86, 3.5, 29.25], [3.42, 5.16, 27.54], [2.89, 3.5, 25.86], [3.38, 5.23, 24.0], [4.52, 2.94, 34.38], [3.97, 1.27, 32.67], [4.52, 2.94, 30.96], [3.97, 1.27, 29.25], [4.52, 2.94, 27.54], [3.96, 1.24, 25.83], [4.53, 2.96, 24.12], [2.31, 1.82, 34.38], [1.76, 0.15, 32.67], [2.31, 1.82, 30.96], [1.76, 0.15, 29.25], [2.32, 1.82, 27.54], [1.76, 0.16, 25.86], [2.29, 1.81, 24.16]], "largest_force_eV_per_A": 0.034}, "notes_on_the_results": {"warnings": ["The joined cell has rearranged, moving an atom of S in SiS₂ by 1.2 Å, and another search could end elsewhere.", "The crystals have begun to react or mix, and the values include that. These atoms have lost at least half of their shortest bonds to their own crystal, and are bonded to the other: 1 S of SiS₂ (from Si to Ni)."]}, "run_times": ["structure search with the learned potential PET-MAD and D3 (59 atoms): 79 s on 16 vCPUs (AMD EPYC).", "r²SCAN+rVV10 potentials and edges of a bulk crystal in our DFT code (6 atoms): 4 s on 16 vCPUs (AMD EPYC).", "HSE06 band edges of a bulk crystal in our DFT code (6 atoms): 7 s on 16 vCPUs (AMD EPYC).", "r²SCAN+rVV10 relaxation of a slab in our DFT code, 3 runs (24 to 59 atoms): 22 to 359 s each on 16 vCPUs (AMD EPYC).", "r²SCAN+rVV10 single point of a slab in our DFT code, 3 runs (24 to 59 atoms): 22 to 313 s each on 16 vCPUs (AMD EPYC)."]}